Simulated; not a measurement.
{"formula": "Pd2RhTe6", "space_group": "P-31m", "property": "plasma frequency and Fermi velocity", "method": {"name": "r²SCAN+rVV10", "program": "The DFT code and BoltzTraP2 26.3.1", "known_error": "In our tests on 28 metals, its plasma frequencies missed the measured ones by 13% in the median and were mostly too high, most of all in the magnets Fe and FeSn, at 1.7 and 2.6 times the measured."}, "notes": ["BoltzTraP2 interpolated the bands from 880 irreducible k-points. The sums over the Fermi surface are at 300 K, without spin–orbit coupling. The plasma frequency is Drude's, unscreened. All electrons are taken to have one mean free path λ, which isn't calculated. Correlations that make electrons heavier are left out."], "values": {"plasma_frequency_eV": 4.59, "rms_fermi_velocity_1e5_m_per_s": 8.07, "resistivity_times_mean_free_path_1e-16_ohm_m2": 20.5, "lowest_plasma_frequency_eV": 3.98, "highest_plasma_frequency_eV": 4.86, "resistivity_times_mean_free_path_along_best_axis_1e-16_ohm_m2": 18.7, "resistivity_times_mean_free_path_along_worst_axis_1e-16_ohm_m2": 25.7}, "structure": {"cell": {"a": 6.968, "c": 5.204}, "sites": [["Pd", "2c", "1/3", "2/3", 0], ["Rh", "1a", 0, 0, 0], ["Te", "6k", 0.3266, 0, 0.2599]], "relaxed_in": "r²SCAN+rVV10", "starting_structure": "a guess, made by putting other elements into another crystal's structure, and relaxing or resizing it with learned potentials"}, "ground_state": {"method": "r²SCAN+rVV10", "program": "dft", "energy_above_hull_meV_per_atom": 0, "magnetic_order": "none"}, "notes_on_the_results": {"notes": ["The plasma frequency is 4.86 eV in the ab plane and 3.98 along c, with a root mean square of 4.59. On their own k-mesh, these sums have 0.30 states per eV and atom at the Fermi level.", "The resistivity times λ is 18.7 × 10⁻¹⁶ Ω m² in the ab plane and 25.7 along c, with a harmonic mean of 20.5."]}, "run_times": {"this_property": ["r²SCAN+rVV10 single point with band energies, 7 runs (9 atoms, 288 k-points): from 8 s (bands at 56 k-points) to 32 s (bands at 880 k-points) on 16 vCPUs (AMD EPYC), summing to 2.2 min.", "BoltzTraP2, band interpolation and Boltzmann transport, 4 runs (9 atoms, 6 bands): from 6 s (322 irreducible k-points) to 10 s (880 irreducible k-points) on 4 vCPUs (AMD EPYC), summing to 30 s.", "Together these used 37 vCPU-minutes."]}}